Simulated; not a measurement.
{"formula": "K3BiHg2O6", "space_group": "C2/m", "property": "band gap", "method": {"name": "HSE06, without phonons or spin–orbit coupling, but for the values that name the coupling", "program": "dft", "known_error": "In our tests on 150 semiconductors to which it gave 1 to 4 eV, HSE06 missed the measured gap by 0.3 eV on average, and was up to about 1 eV too narrow in ionic ones."}, "notes": ["HSE06's band edges were sought on its k-mesh, at points where the ground state's bands lie at or near their edges, and where its own levels pointed to a narrower gap. So a place that symmetry doesn't fix is usually taken from those bands, and is only rough.", "The change that spin–orbit coupling makes to the gap is from HSE06 made self-consistent with it.", "Coordinates of k are in the reciprocal axes of the conventional cell."], "structure": {"cell": {"a": 5.876, "b": 11.278, "c": 6.139, "beta": 102.24}, "sites": [["K", "2a", 0, 0, 0], ["K", "4g", 0, 0.3203, 0], ["Bi", "2d", 0, 0.5, 0.5], ["Hg", "4h", 0, 0.1522, 0.5], ["O", "4i", 0.3194, 0, 0.7474], ["O", "8j", 0.2377, 0.3606, 0.677]], "relaxed_in": "r²SCAN", "starting_structure": "a guess, made by putting other elements into another crystal's structure, and relaxing or resizing it with learned potentials"}, "values": {"band_gap_eV": 2.36, "gap_type": "indirect", "valence_top_at": "near k = (0, 0.5, 0.5)", "conduction_bottom_at": "Γ", "least_direct_gap_eV": 2.69, "least_direct_gap_at": "near k = (0, 0.25, 0.01)", "band_gap_with_spin_orbit_eV": 2.37, "least_direct_gap_with_spin_orbit_eV": 2.7}, "ground_state": {"method": "r²SCAN", "program": "dft", "energy_above_hull_meV_per_atom": 0, "band_gap_eV": 1.46, "band_gap_with_spin_orbit_eV": 1.47, "magnetic_order": "none"}, "run_times": {"this_property": ["HSE06 single point with band energies, 2 runs (12 atoms): 12 s (3×3×3 k-mesh, bands at 2 k-points) and 13 s (80 k-points, bands at 4 k-points) on 16 vCPUs.", "HSE06+SOC single point with band energies (12 atoms, 3×3×3 k-mesh, bands at 2 k-points): 2.7 min on 16 vCPUs (Intel Xeon).", "Together these used 50 vCPU-minutes."]}}